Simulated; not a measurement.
{"series": "Adsorption of SiCl4 on NHx-ended nitrides", "what_changes": "the nitride", "about": "These values are gathered from the members' own records, and the series may have further members that aren't given here. A pair of members is compared in the methods that have both. The methods disagree on it if two put it in opposite orders, each by more than any stated margin, and it's otherwise too close to tell if one is within that margin. Signs are counted likewise. A percentage is null where the mean size is within the margin. Agreement between methods doesn't show that they're right.", "quantities": [{"quantity": "adsorption energy, in eV", "methods_and_checks": ["Plane-wave PAW DFT, with one adsorbate in a periodic slab's cell. A learned potential proposed the poses, r²SCAN+rVV10 relaxed the best, and the other functionals took its lowest structure, which they relaxed again on metals and left as it was elsewhere, so another form may be lower in them. Each value is for the lowest structure found in which the adsorbate stays whole, counted from the clean slab and the free adsorbate, and is negative for binding. A member that reacted in every start, or in effect in its lowest structure, is missing. Reactions weren't searched for and no barrier was calculated, so a member with no remark on a lower product may be only metastable too. Members can also differ in their cell, as each one's coverage shows, and unlike surfaces in their slab's thickness and in how fully they're ended."], "members": [{"member": "AlN(0001), with NH₂ on three in four of the top Al atoms and NH₃ on the rest", "note": "1.0 per nm²; no bond to the surface; the search also met a lower product of a reaction, at -1.38 eV in r²SCAN+rVV10; its class is unchecked against measurements", "r²SCAN+rVV10": -0.4, "rev-vdW-DF2": -0.35, "RPBE-D3": -0.39, "HSE06-D3": -0.47, "ωB97M-V": -0.44}, {"member": "β-Si₃N₄(0001) with 6.0 NH₂ and 6.0 NH per nm²", "note": "0.7 per nm²; Si bonded to the surface's N at 1.72 Å, hydrogen-bonded, with 1 N–H bond of the slab opened; its class is unchecked against measurements", "r²SCAN+rVV10": -0.6, "rev-vdW-DF2": -0.52, "RPBE-D3": -0.49, "HSE06-D3": -0.82, "ωB97M-V": -0.63}, {"member": "TiN(111), with a full layer of NH in the places of the next N", "note": "1.1 per nm²; no bond to the surface; its class is unchecked against measurements", "r²SCAN+rVV10": -0.4, "rev-vdW-DF2": -0.35, "vdW-DF2": -0.4}, {"member": "GaN(0001), with NH₂ on three in four of the top Ga atoms and NH₃ on the rest", "note": "1.0 per nm²; no bond to the surface; the search also met a lower product of a reaction, at -1.59 eV in r²SCAN+rVV10; its class is unchecked against measurements", "r²SCAN+rVV10": -0.41, "rev-vdW-DF2": -0.34, "RPBE-D3": -0.37, "HSE06-D3": -0.47, "ωB97M-V": -0.45}, {"member": "θ-TaN(0001), with a full layer of NH in the places of the next N", "note": "1.1 per nm²; no bond to the surface; its class is unchecked against measurements", "r²SCAN+rVV10": -0.42, "rev-vdW-DF2": -0.36, "vdW-DF2": -0.4}], "agreement": {"margin": 0.05, "all methods": {"on_each_member's_sign": {"agree": 5, "disagree": 0}, "on_each_pair's_order": {"agree": 4, "disagree": 0, "too_close_to_tell": 6}}, "rev-vdW-DF2 against r²SCAN+rVV10": {"on_each_member's_sign": {"agree": 5, "disagree": 0}, "on_each_pair's_order": {"agree": 4, "disagree": 0, "too_close_to_tell": 6}, "mean_difference": 0.062, "mean_absolute_difference_as_percent_of_the_mean_size": 13.9, "mean_absolute_difference_in_changes_between_members_as_percent_of_their_mean_size": 19.0}, "RPBE-D3 against r²SCAN+rVV10": {"on_each_member's_sign": {"agree": 3, "disagree": 0}, "on_each_pair's_order": {"agree": 2, "disagree": 0, "too_close_to_tell": 1}, "mean_difference": 0.0533, "mean_absolute_difference_as_percent_of_the_mean_size": 11.3, "mean_absolute_difference_in_changes_between_members_as_percent_of_their_mean_size": 50.0}, "HSE06-D3 against r²SCAN+rVV10": {"on_each_member's_sign": {"agree": 3, "disagree": 0}, "on_each_pair's_order": {"agree": 2, "disagree": 0, "too_close_to_tell": 1}, "mean_difference": -0.117, "mean_absolute_difference_as_percent_of_the_mean_size": 24.8, "mean_absolute_difference_in_changes_between_members_as_percent_of_their_mean_size": 80.0}, "ωB97M-V against r²SCAN+rVV10": {"on_each_member's_sign": {"agree": 3, "disagree": 0}, "on_each_pair's_order": {"agree": 2, "disagree": 0, "too_close_to_tell": 1}, "mean_difference": -0.0367, "mean_absolute_difference_as_percent_of_the_mean_size": 7.8, "mean_absolute_difference_in_changes_between_members_as_percent_of_their_mean_size": 5.0}, "vdW-DF2 against r²SCAN+rVV10": {"on_each_member's_sign": {"agree": 2, "disagree": 0}, "on_each_pair's_order": {"agree": 0, "disagree": 0, "too_close_to_tell": 1}, "mean_difference": 0.01, "mean_absolute_difference_as_percent_of_the_mean_size": 2.4, "mean_absolute_difference_in_changes_between_members_as_percent_of_their_mean_size": null}}}]}